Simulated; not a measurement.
{"material": "P4/nmm SrTiN₂(001) on P-4m2 InGaAs₂(001) [zincblende (100)]", "family": "junctions of semiconductors and insulators", "design": {"substrate": "InGaAs2", "film": "SrTiN2", "fit": 1}, "method": "One abrupt interface between two stoichiometric slabs in vacuum, at 0 K, with the film strained to the substrate. Indices are on the axes of each space group's standard setting. Each crystal was relaxed beforehand in r²SCAN+rVV10 in VASP. The learned potential PET-MAD ranked its faces and endings, and with D3 chose the arrangement, and but for magnetic metals and some other magnets set the film's thinning and inner displacements and each slab's far face, which DFT holds as they are. r²SCAN+rVV10 in our DFT code (PAW, 480 eV, dipole correction) relaxed up to 6 Å on each side of the interface, and the same atoms of each slab alone, for up to three pairs of endings. The values are those of the pair with the highest work of separation less the cost of its two cuts, which is the potential's less what the bare slabs gain in DFT. Band edges are those of the unstrained bulk crystals in HSE06, plus any spin–orbit shift from r²SCAN in VASP, lined up by the atoms' potentials in each slab's middle, and followed to the interface along any field there.", "check_against_measurements": {"summary": "The valence offsets were compared with published measurements on 103 pairs, whatever face was measured, and the conduction offsets on 40, many of them derived from measured gaps. They were 0.91 and 0.93 eV off (root mean square). Half of the valence offsets were within 0.38 eV, but 19 missed by over 1 eV, and the worst by 3.9 eV. Sorted afterwards, those with a face that is said to be made neutral by a partly filled plane, or with a warning of a field, did no better than predicting no change, and those with a gap of over 6 eV were about 1.2 eV off. The work and the dipole are unchecked. About a fifth of the library was added after this comparison: most of its magnets, ordered alloys and semimetals, every crystal of over 24 atoms, and those with Pr, Nd or a noble gas.", "properties": {"valence offset": {"bar": "missed, with a mean error in a change of 0.92 eV, against a bar of 0.35 and 1.76 for predicting no change", "least_change_taken_as_resolved": "0.95 eV"}, "conduction offset": {"bar": "missed, with a mean error in a change of 0.70 eV, against a bar of 0.35 and 1.42 for predicting no change", "least_change_taken_as_resolved": "0.95 eV"}}}, "warnings": ["Under this face, InGaAs₂'s ordered cell has planes with unlike shares of In and Ga, where a random alloy's are alike. So its bare levels and the values belong to this ordering and ending, and needn't be the alloy's.", "InGaAs₂ is a small ordered cell, which stands for a crystal whose mixed atoms are usually disordered. Its gap and band edges may differ from a random one's by a few tenths of an eV.", "Nothing tests how far the two crystals would react in time, or whether this interface could be grown. Other faces, endings or oxygen contents can give very different values."], "caution": "Some of these results are doubtful; see the notes after them.", "substrate": {"formula": "InGaAs2", "space_group": "P-4m2", "lattice_lengths_A": [4.129, 4.129, 5.929], "face": "(001)", "cells_in_the_ending": 2, "outer_planes_before_relaxing": "Ga, As₂ at 1.4 Å, In₂ at 3.0 Å", "on_the_relaxed_bare_face": "each element's outermost atom lies at a depth of 0.0 Å for Ga, 0.0 Å for As and 1.8 Å for In", "hse06_gap_eV": 0.56, "r2scan_rvv10_gap_without_spin_orbit_coupling_eV": 0.33, "spin_orbit_coupling_included": true, "bare_ionisation_energy_eV": 4.89, "bare_electron_affinity_eV": 4.33}, "film": {"formula": "SrTiN2", "space_group": "P4/nmm", "lattice_lengths_A": [3.877, 3.877, 7.692], "face": "(001)", "cells_in_the_ending": 1, "outer_planes_before_relaxing": "SrN, Ti at 1.9 Å, N₂ at 2.6 Å", "on_the_relaxed_bare_face": "each element's outermost atom lies at a depth of 0.0 Å for Sr, 0.2 Å for N and 2.1 Å for Ti", "note": "The lattice lengths are the unstrained crystal's, and the bare levels the strained film's.", "hse06_gap_eV": 1.92, "r2scan_rvv10_gap_without_spin_orbit_coupling_eV": 1.15, "spin_orbit_coupling_included": true, "bare_ionisation_energy_eV": 2.55, "bare_electron_affinity_eV": 0.63}, "fit": "5 cells of SrTiN₂(001) on 4 of InGaAs₂(001), with [2-10] along [010], in 68.2 Å² and 184 atoms; the film is strained by −4.8% and −4.8% in the plane and +4.7% along its normal", "values": {"valence_offset_eV": 0.32, "conduction_offset_eV": 1.68, "work_of_separation_J_per_m2": 0.87, "shortest_distance_across_A": 1.88, "interface_dipole_eV": -2.02, "alignment": "staggered (type II), with the lower conduction edge in InGaAs₂ and the higher valence edge in SrTiN₂"}, "standard_errors": {"valence_offset_eV": 0.2, "conduction_offset_eV": 0.2, "interface_dipole_eV": 0.2}, "definitions": {"valence_offset_eV": "The film's valence edge less the substrate's.", "conduction_offset_eV": "The film's conduction edge less the substrate's.", "work_of_separation_J_per_m2": "The energy to part the interface into two relaxed slabs, with the film still strained.", "shortest_distance_across_A": "The shortest distance between an atom of the substrate and one of the film.", "interface_dipole_eV": "How far joining raises the film's levels against the substrate's, from where a common vacuum level puts them.", "standard_errors": "Rough allowances for tied endings, a field in a slab, charge in r²SCAN's bands or a semimetal's gap on the k-mesh. They aren't statistical, and leave out the method's own error."}, "search": ["the learned potential PET-MAD, with D3's dispersion, relaxed 32 placings of 2 pairs of endings, and has a work of separation of 0.98 J/m² for this one", "InGaAs₂(001) is made neutral by a partly filled outer plane, and ends, before relaxing and in 2 cells of its face, in Ga, As₂ at 1.4 Å, In₂ at 3.0 Å", "SrTiN₂ ends, before relaxing and in one cell of its face, in SrN, Ti at 1.9 Å, N₂ at 2.6 Å", "InGaAs₂'s indices are on its ordered cell's axes, and its (001) is the (100) face of its parent zincblende"], "other_endings": ["in the same DFT with InGaAs₂ ending in In, As₂ at 1.6 Å, Ga₂ at 3.0 Å, which ranks 0.11 J/m² behind: valence offset +0.37 eV, conduction offset +1.73 eV, dipole −1.63 eV and work of separation 0.79 J/m², with a bare ionisation energy of 4.55 eV for InGaAs₂ and N–In nearest across (its joined cell's furthest atom, of In, moved 1.85 Å; less sure, for charge in r²SCAN's own bands and a rearranged joined cell)"], "bonding": "shortest distance across 1.88 Å (N–Ga, the film's atom first); contacts within 1.17 times their covalent radii and 0.7 Å of both atoms' shortest: N–Ga 1.5 per nm² at 1.88 Å, Sr–As 5.9 per nm² at 3.12–3.47 Å, Sr–Ga 1.5 per nm² at 3.35 Å", "structure": {"cell_A": [[0.0, 8.257, 0.0], [-8.257, 0.0, 0.0], [0.0, 0.0, 60.48]], "symbols": "Ga As As In In As As Ga Ga As As In In As As Ga Ga As As In In As As Ga Ga As As In In As As Ga Ga As As In In As As Ga Ga As As In In As As Ga Ga As As In In As As Ga Ga As As In In As As Ga Sr N Ti N N Ti N Sr Sr N Ti N N Ti N Sr Sr N Ti N N Ti N Sr Sr N Ti N N Ti N Sr Sr N Ti N N Ti N Sr Sr N Ti N N Ti N Sr Sr N Ti N N Ti N Sr Sr N Ti N N Ti N Sr Sr N Ti N N Ti N Sr Sr N Ti N N Ti N Sr Sr N Ti N N Ti N Sr Sr N Ti N N Ti N Sr Sr N Ti N N Ti N Sr Sr N Ti N N Ti N Sr Sr N Ti N N Ti N Sr", "substrate_atoms": 64, "positions_from_the_learned_potential_A": [[-2.06, 6.19, 7.24], [-6.2, 4.36, 7.27], [-2.07, 3.89, 7.27], [-0.0, 8.25, 8.96], [-0.0, 4.12, 8.96], [-8.25, 6.19, 10.58], [-0.0, 2.06, 10.58], [-2.06, 6.19, 11.93], [-2.06, 2.06, 11.93], [-6.19, 4.13, 13.29], [-2.06, 4.13, 13.29], [0.0, 0.0, 14.9], [0.0, 4.13, 14.9], [0.0, 6.19, 16.5], [0.0, 2.06, 16.5], [-2.06, 6.19, 17.86], [-2.06, 2.06, 17.86], [-6.19, 4.13, 19.22], [-2.06, 4.13, 19.22], [0.0, 0.0, 20.82], [0.0, 4.13, 20.82], [0.0, 6.19, 22.43], [0.0, 2.06, 22.43], [-2.06, 6.19, 23.79], [-2.06, 2.06, 23.79], [-6.16, 4.14, 25.22], [-2.07, 4.12, 25.12], [-0.12, 0.15, 26.78], [-0.06, 4.11, 26.73], [-0.17, 6.23, 28.37], [-8.14, 2.15, 28.46], [-2.06, 2.05, 29.5], [-6.19, 2.06, 7.24], [-2.07, 0.23, 7.27], [-6.19, 8.02, 7.27], [-4.13, 4.12, 8.96], [-4.13, 8.25, 8.96], [-4.12, 2.06, 10.58], [-4.13, 6.19, 10.58], [-6.19, 2.06, 11.93], [-6.19, 6.19, 11.93], [-2.06, 0.0, 13.29], [-6.19, 0.0, 13.29], [-4.13, 4.13, 14.9], [-4.13, 0.0, 14.9], [-4.13, 2.06, 16.5], [-4.13, 6.19, 16.5], [-6.19, 2.06, 17.86], [-6.19, 6.19, 17.86], [-2.06, 0.0, 19.22], [-6.19, 0.0, 19.22], [-4.13, 4.13, 20.82], [-4.13, 0.0, 20.82], [-4.13, 2.06, 22.43], [-4.13, 6.19, 22.43], [-6.19, 2.06, 23.79], [-6.19, 6.19, 23.79], [-2.07, 0.01, 25.11], [-6.22, 8.23, 25.24], [-4.03, 4.01, 26.79], [-4.06, 0.07, 26.74], [-4.25, 2.02, 28.48], [-3.98, 6.19, 28.37], [-6.21, 6.27, 27.72], [-6.98, 3.67, 53.24], [-7.82, 1.19, 52.92], [-7.82, 1.2, 51.08], [-0.38, 2.85, 50.35], [-6.16, 2.02, 50.35], [-6.99, 3.67, 49.64], [-6.99, 3.67, 47.78], [-7.81, 1.2, 47.59], [-6.99, 3.67, 45.09], [-7.82, 1.2, 44.89], [-7.81, 1.2, 43.04], [-0.38, 2.85, 42.31], [-6.16, 2.02, 42.31], [-6.99, 3.67, 41.58], [-6.99, 3.67, 39.73], [-7.81, 1.2, 39.53], [-6.99, 3.67, 37.03], [-7.82, 1.2, 36.84], [-7.82, 1.2, 34.97], [-0.41, 2.83, 34.21], [-6.16, 2.01, 34.29], [-7.0, 3.69, 33.55], [-7.0, 3.73, 31.75], [-7.7, 1.14, 31.31], [-3.68, 5.32, 53.24], [-4.51, 2.84, 52.92], [-4.51, 2.85, 51.08], [-5.34, 4.5, 50.35], [-2.86, 3.67, 50.35], [-3.69, 5.33, 49.64], [-3.69, 5.32, 47.78], [-4.51, 2.85, 47.59], [-3.69, 5.33, 45.09], [-4.51, 2.85, 44.89], [-4.51, 2.85, 43.04], [-5.34, 4.5, 42.31], [-2.86, 3.67, 42.31], [-3.69, 5.32, 41.58], [-3.69, 5.32, 39.73], [-4.51, 2.85, 39.53], [-3.69, 5.33, 37.03], [-4.51, 2.85, 36.84], [-4.51, 2.84, 34.97], [-5.32, 4.49, 34.31], [-2.84, 3.64, 34.21], [-3.68, 5.33, 33.57], [-3.67, 5.3, 31.76], [-4.61, 2.88, 31.39], [-5.33, 0.37, 53.24], [-6.16, 6.15, 52.92], [-6.16, 6.15, 51.08], [-6.99, 7.8, 50.35], [-4.51, 6.98, 50.35], [-5.34, 0.37, 49.64], [-5.34, 0.37, 47.78], [-6.16, 6.15, 47.59], [-5.34, 0.37, 45.09], [-6.16, 6.15, 44.89], [-6.16, 6.15, 43.04], [-6.99, 7.8, 42.31], [-4.51, 6.97, 42.31], [-5.34, 0.37, 41.58], [-5.34, 0.37, 39.73], [-6.16, 6.15, 39.53], [-5.34, 0.37, 37.03], [-6.16, 6.15, 36.84], [-6.16, 6.15, 35.0], [-7.01, 7.8, 34.33], [-4.51, 6.98, 34.35], [-5.33, 0.33, 33.55], [-5.33, 0.28, 31.75], [-6.16, 6.13, 31.15], [-2.03, 2.02, 53.24], [-2.86, 7.8, 52.92], [-2.86, 7.8, 51.08], [-3.69, 1.19, 50.35], [-1.21, 0.37, 50.35], [-2.03, 2.02, 49.64], [-2.03, 2.02, 47.78], [-2.86, 7.8, 47.59], [-2.03, 2.02, 45.09], [-2.86, 7.8, 44.89], [-2.86, 7.8, 43.04], [-3.69, 1.19, 42.31], [-1.21, 0.37, 42.31], [-2.03, 2.02, 41.58], [-2.03, 2.02, 39.73], [-2.86, 7.8, 39.53], [-2.03, 2.02, 37.03], [-2.86, 7.8, 36.84], [-2.86, 7.82, 34.97], [-3.66, 1.21, 34.16], [-1.22, 0.41, 34.21], [-2.03, 2.02, 33.42], [-2.03, 2.02, 31.42], [-2.95, 7.66, 31.18], [-0.38, 6.98, 53.24], [-1.21, 4.49, 52.92], [-1.21, 4.5, 51.08], [-2.03, 6.15, 50.35], [-7.82, 5.32, 50.35], [-0.38, 6.98, 49.64], [-0.38, 6.98, 47.78], [-1.21, 4.5, 47.59], [-0.38, 6.98, 45.09], [-1.21, 4.5, 44.89], [-1.21, 4.5, 43.04], [-2.03, 6.15, 42.31], [-7.82, 5.32, 42.31], [-0.38, 6.98, 41.58], [-0.38, 6.98, 39.73], [-1.21, 4.5, 39.53], [-0.38, 6.98, 37.03], [-1.21, 4.5, 36.84], [-1.21, 4.49, 34.98], [-2.04, 6.15, 34.36], [-7.82, 5.31, 34.34], [-0.39, 6.97, 33.56], [-0.39, 6.99, 31.76], [-1.11, 4.63, 31.18]], "relaxed_positions_A": [[-2.06, 6.19, 7.24], [-6.2, 4.36, 7.27], [-2.07, 3.89, 7.27], [-0.0, 8.25, 8.96], [-0.0, 4.12, 8.96], [-8.25, 6.19, 10.58], [-0.0, 2.06, 10.58], [-2.06, 6.19, 11.93], [-2.06, 2.06, 11.93], [-6.19, 4.13, 13.29], [-2.06, 4.13, 13.29], [0.0, 0.0, 14.9], [0.0, 4.13, 14.9], [0.0, 6.19, 16.5], [0.0, 2.06, 16.5], [-2.06, 6.19, 17.86], [-2.06, 2.06, 17.86], [-6.19, 4.13, 19.22], [-2.06, 4.13, 19.22], [0.0, 0.0, 20.82], [0.0, 4.13, 20.82], [0.0, 6.19, 22.43], [0.0, 2.06, 22.43], [-2.06, 6.19, 23.79], [-2.06, 2.06, 23.79], [-6.16, 4.12, 25.18], [-2.06, 4.12, 25.12], [-0.08, 0.14, 26.78], [-0.03, 4.07, 26.74], [-0.21, 6.21, 28.38], [-8.1, 2.11, 28.47], [-2.05, 2.04, 29.54], [-6.19, 2.06, 7.24], [-2.07, 0.23, 7.27], [-6.19, 8.02, 7.27], [-4.13, 4.12, 8.96], [-4.13, 8.25, 8.96], [-4.12, 2.06, 10.58], [-4.13, 6.19, 10.58], [-6.19, 2.06, 11.93], [-6.19, 6.19, 11.93], [-2.06, 0.0, 13.29], [-6.19, 0.0, 13.29], [-4.13, 4.13, 14.9], [-4.13, 0.0, 14.9], [-4.13, 2.06, 16.5], [-4.13, 6.19, 16.5], [-6.19, 2.06, 17.86], [-6.19, 6.19, 17.86], [-2.06, 0.0, 19.22], [-6.19, 0.0, 19.22], [-4.13, 4.13, 20.82], [-4.13, 0.0, 20.82], [-4.13, 2.06, 22.43], [-4.13, 6.19, 22.43], [-6.19, 2.06, 23.79], [-6.19, 6.19, 23.79], [-2.08, 0.01, 25.12], [-6.22, 8.27, 25.18], [-4.05, 3.99, 26.79], [-4.1, 0.06, 26.75], [-4.28, 2.01, 28.48], [-3.92, 6.17, 28.38], [-6.2, 6.2, 28.06], [-6.99, 3.67, 53.26], [-7.82, 1.19, 52.95], [-7.82, 1.19, 51.1], [-0.38, 2.85, 50.37], [-6.17, 2.02, 50.37], [-6.99, 3.67, 49.66], [-6.99, 3.67, 47.8], [-7.82, 1.2, 47.61], [-6.99, 3.67, 45.11], [-7.82, 1.2, 44.91], [-7.82, 1.2, 43.06], [-0.38, 2.85, 42.33], [-6.17, 2.02, 42.33], [-6.99, 3.67, 41.6], [-6.99, 3.67, 39.75], [-7.82, 1.2, 39.55], [-6.99, 3.67, 37.05], [-7.82, 1.2, 36.86], [-7.82, 1.2, 35.0], [-0.41, 2.83, 34.21], [-6.16, 2.02, 34.33], [-7.0, 3.68, 33.59], [-7.0, 3.72, 31.77], [-7.71, 1.16, 31.42], [-3.68, 5.32, 53.26], [-4.51, 2.84, 52.95], [-4.51, 2.85, 51.1], [-5.34, 4.5, 50.37], [-2.86, 3.67, 50.37], [-3.69, 5.33, 49.66], [-3.69, 5.32, 47.8], [-4.51, 2.85, 47.61], [-3.69, 5.33, 45.11], [-4.51, 2.85, 44.91], [-4.51, 2.85, 43.06], [-5.34, 4.5, 42.33], [-2.86, 3.67, 42.33], [-3.69, 5.32, 41.6], [-3.69, 5.32, 39.75], [-4.51, 2.85, 39.55], [-3.69, 5.33, 37.05], [-4.51, 2.85, 36.86], [-4.51, 2.84, 35.0], [-5.32, 4.5, 34.32], [-2.84, 3.64, 34.22], [-3.67, 5.32, 33.59], [-3.67, 5.3, 31.78], [-4.62, 2.88, 31.46], [-5.34, 0.37, 53.26], [-6.17, 6.14, 52.95], [-6.17, 6.15, 51.1], [-6.99, 7.8, 50.37], [-4.52, 6.97, 50.37], [-5.34, 0.37, 49.66], [-5.34, 0.37, 47.8], [-6.16, 6.15, 47.61], [-5.34, 0.37, 45.11], [-6.17, 6.15, 44.91], [-6.17, 6.15, 43.06], [-6.99, 7.8, 42.33], [-4.51, 6.97, 42.33], [-5.34, 0.37, 41.6], [-5.34, 0.37, 39.75], [-6.16, 6.15, 39.55], [-5.34, 0.37, 37.05], [-6.17, 6.15, 36.86], [-6.17, 6.15, 35.02], [-7.01, 7.8, 34.33], [-4.51, 6.99, 34.34], [-5.34, 0.36, 33.59], [-5.34, 0.33, 31.77], [-6.16, 6.15, 31.4], [-2.03, 2.02, 53.26], [-2.86, 7.8, 52.95], [-2.86, 7.8, 51.1], [-3.69, 1.19, 50.37], [-1.21, 0.37, 50.37], [-2.04, 2.02, 49.66], [-2.04, 2.02, 47.8], [-2.86, 7.8, 47.61], [-2.04, 2.02, 45.11], [-2.86, 7.8, 44.91], [-2.86, 7.8, 43.06], [-3.69, 1.19, 42.33], [-1.21, 0.37, 42.33], [-2.04, 2.02, 41.6], [-2.04, 2.02, 39.75], [-2.86, 7.8, 39.55], [-2.04, 2.02, 37.05], [-2.86, 7.8, 36.86], [-2.86, 7.82, 35.01], [-3.66, 1.22, 34.2], [-1.23, 0.41, 34.23], [-2.03, 2.02, 33.46], [-2.04, 2.02, 31.42], [-2.95, 7.68, 31.34], [-0.38, 6.98, 53.26], [-1.21, 4.49, 52.95], [-1.21, 4.5, 51.1], [-2.04, 6.15, 50.37], [-7.82, 5.32, 50.37], [-0.38, 6.98, 49.66], [-0.38, 6.98, 47.8], [-1.21, 4.5, 47.61], [-0.38, 6.98, 45.11], [-1.21, 4.5, 44.91], [-1.21, 4.5, 43.06], [-2.04, 6.15, 42.33], [-7.82, 5.32, 42.33], [-0.38, 6.98, 41.6], [-0.38, 6.98, 39.75], [-1.21, 4.5, 39.55], [-0.38, 6.98, 37.05], [-1.21, 4.5, 36.86], [-1.21, 4.49, 35.01], [-2.04, 6.15, 34.38], [-7.82, 5.32, 34.33], [-0.4, 6.99, 33.59], [-0.4, 7.0, 31.78], [-1.12, 4.63, 31.34]], "largest_force_eV_per_A": 0.045}, "notes_on_the_results": {"warnings": ["InGaAs₂'s bare levels, and so the dipole, are those of its partly filled plane, and may be far from a real surface's. So may the line-up, where the crystals hardly bond.", "In r²SCAN's narrower gaps the two crystals' bands overlap, so charge that passes between them may make the offsets too small.", "The joined cell has rearranged, moving an atom of Ga in InGaAs₂ by 1.7 Å, and another search could end elsewhere.", "Alone, the slab of InGaAs₂ has rearranged, moving an atom of Ga by 1.2 Å, much as in the joined cell. Its bare levels are that slab's, and the work is measured against it."]}, "run_times": ["structure search with the learned potential PET-MAD and D3 (184 atoms): 269 s on 16 vCPUs (AMD EPYC).", "r²SCAN+rVV10 potentials and edges of a bulk crystal in our DFT code, 2 runs (4 to 8 atoms): 6 to 14 s each on 16 vCPUs (AMD EPYC).", "HSE06 band edges of a bulk crystal in our DFT code, 2 runs (4 to 8 atoms): 4 to 7 s each on 16 vCPUs (AMD EPYC).", "r²SCAN+rVV10 relaxation of a slab in our DFT code, 5 runs (64 to 184 atoms): 71 to 1,466 s each on 16 vCPUs (Intel Xeon).", "r²SCAN+rVV10 single point of a slab in our DFT code, 2 runs (184 atoms): 405 to 669 s each on 60 vCPUs (Intel Xeon).", "r²SCAN+rVV10 single point of a slab in our DFT code, 3 runs (64 to 120 atoms): 77 to 349 s each on 16 vCPUs (AMD EPYC, Intel Xeon)."]}